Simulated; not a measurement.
{"subject": "Diffusion of the Si interstitial along the (011) twin boundary of NiSi (MnP type)", "series": ["Interstitials diffusing along the (011) twin boundary of NiSi (MnP type), in which the moving element changes", "Diffusion of the Si interstitial along grain boundaries of NiSi (MnP type), in which the boundary changes"], "method": "Plane-wave PAW r²SCAN, at a cutoff of 480 eV, with no spin–orbit coupling, zero-point energy, tunnelling or entropy. The periodic cell has 160 sites and one defect, 8.3 Å from its images. Its size is fixed, as are the atoms at its second boundary, 14.4 Å away. The perfect crystal's cell has 96 sites, and meshes that are about as dense. A learned potential proposed the defect's forms and the hops between them, some of several atoms at once, within about 4.5 Å of the boundary. An optimiser of ours then relaxed on r²SCAN's forces the forms that might be lowest, and the forms and saddles of the lowest routes, aiming at 0.03 eV/Å, on 6 k-points and with a Gaussian smearing of 0.25 eV. Those runs had no spin. Hops in which atoms pass from site to site in a ring round the cell, or that take an antisite about half its width from the rest of the defect, were left out. Each relaxed hop was traced from end to end, in steps that move no atom by more than about 1 Å, so a short one may have no points but its ends and its top. No frequencies were calculated. Each energy is a single point on 31 k-points, with a search for lower electronic states, extrapolated from a smearing of 0.15 eV. There the program solves a few k-points and interpolates to the rest, and the search's trials take a coarser mesh. The other methods are such single points on r²SCAN's deciding structures, on 31 k-points, scaled to their own volume of NiSi: PBEsol (360 eV, lengths × 0.9978) and RPBE (360 eV, lengths × 1.0162). Lengths, charges and moments are r²SCAN's. A route is a chain of hops that carries the defect on without end, at least partly along the named direction, and its migration barrier is its highest point over that defect's lowest form. Forms with Si on the other element's site, beside an extra atom of that, were sought too, and a barrier counts from one if it's lowest. Hops to them weren't sought systematically, though any that turned up count, and that atom wasn't followed away. The clean boundary has the crystal's composition, and a strongly bound defect may mean that a real one doesn't. Each migration barrier counts from the lowest state in its own cell, so where the boundary binds the mover it can have a higher one than the crystal and still carry more.", "known_errors": "In random cases without a gap, a second search, twice as hard and on another potential, changed the easiest direction's value by 0.03 eV on average (2% of the mean value), and by over 0.1 eV in 4 of 32, and the other direction's by 0.02 eV on average (1% of the mean value), and by over 0.1 eV in 3 of 32. In tests, mostly of metals' grain boundaries, a new search in a cell of about twice the area changed the easiest direction's value by 0.15 eV on average (8% of the mean value), and by over 0.1 eV in 7 of 12, and the other direction's by 0.13 eV on average (6% of the mean value), and by over 0.1 eV in 3 of 11. One ordered boundary or interface at 0 K isn't a real one, which is more disordered and has many routes.", "lab_check": "Too few measurements could be compared to pass or fail our migration barriers in conducting compounds. The mean error of r²SCAN was 1.56 eV for 3 loosely measured activation energies of guests in films of TiN (205% of their size, with all of ours too high). Such measurements disagree widely, and a film may have open gaps between its grains.", "clean_boundary": {"method": "r²SCAN", "crystal": "MnP type", "disorientation_deg": 62.13, "energy_J_m2": 0.279, "excess_volume_A": 0.04, "work_of_separation_J_m2": 3.16, "roomiest_hole_radius_A": 1.95, "roomiest_hole_radius_in_the_bulk_A": 1.93, "repeat_in_coincidence_cells": 1, "found_by": "A search of 854 trials on interatomic potentials, ranked by the learned PET-MAD, varied the grains' slide, the boundary's number of atoms and its repeat, at the crystal's composition. r²SCAN relaxed the lowest candidates, and this is the lowest of those that ended soundly, or the simplest that ties with it."}, "doubts": ["Some of these results are doubtful; see the notes after them."], "in_the_perfect_crystal": [{"defect": "the Si interstitial", "searched": {"PET-MAD": {"starts": 164, "forms": 5, "paths": 596}, "r²SCAN": {"forms": 6, "paths": 1, "further_tops_looked_at": 4}}, "forms": [{"form": "A", "antisites": ["Si on Ni"], "atoms_between_sites": ["Ni"], "Si_atom_farthest_off_a_site": {"neighbours_A": {"Ni": [2.18, 2.42, 2.61], "Si": [2.29, 2.3, 2.4, 2.46, 2.77, 2.77]}, "next_atom_beyond_those_A": 3.16, "Voronoi_volume_A3": 12.1, "from_the_nearest_Si_site_A": 2.08, "Bader_charge_e": 0.25}, "host_atoms_well_off_their_sites": 2, "over_the_lowest_form_eV": {"r²SCAN": 0.0}}, {"form": "B", "antisites": ["Si on Ni"], "atoms_between_sites": ["Ni"], "Si_atom_farthest_off_a_site": {"neighbours_A": {"Ni": [2.23, 2.55, 2.57, 2.7], "Si": [2.31, 2.37, 2.48, 2.6, 2.79, 2.82]}, "next_atom_beyond_those_A": 2.91, "Voronoi_volume_A3": 12.7, "from_the_nearest_Si_site_A": 2.12, "Bader_charge_e": 0.37}, "host_atoms_well_off_their_sites": 2, "over_the_lowest_form_eV": {"r²SCAN": 0.26}}, {"form": "C", "antisites": ["Si on Ni"], "atoms_between_sites": ["Ni"], "Si_atom_farthest_off_a_site": {"neighbours_A": {"Ni": [2.26, 2.47, 2.67, 2.82], "Si": [2.31, 2.46, 2.49, 2.54, 2.61, 2.64]}, "next_atom_beyond_those_A": 3.13, "Voronoi_volume_A3": 12.7, "from_the_nearest_Si_site_A": 2.13, "Bader_charge_e": 0.23}, "host_atoms_well_off_their_sites": 2, "over_the_lowest_form_eV": {"r²SCAN": 0.39}}, {"form": "D", "atoms_between_sites": ["Si"], "Si_atom_farthest_off_a_site": {"neighbours_A": {"Ni": [2.23, 2.3, 2.31, 2.34, 2.34, 2.38], "Si": [2.27, 2.27, 2.28, 2.28]}, "next_atom_beyond_those_A": 3.26, "Voronoi_volume_A3": 9.2, "from_the_nearest_Si_site_A": 1.91, "Bader_charge_e": 0.21}, "host_atoms_well_off_their_sites": 1, "over_the_lowest_form_eV": {"r²SCAN": 0.69}}], "main_hops": [{"hop": 1, "between_forms": ["D", "D"], "atoms_that_move_A": [["Si", 1.8], ["Si", 1.73]], "Si_at_the_top": {"neighbours_A": {"Ni": [2.14, 2.18, 2.28, 2.32], "Si": [2.23, 2.3]}, "next_atom_beyond_those_A": 2.66, "Voronoi_volume_A3": 11.5}, "top_over_its_two_ends_eV": {"r²SCAN": [0.46, 0.46]}, "top_over_the_lowest_form_eV": {"r²SCAN": 1.15}}], "lowest_route_in_any_direction": {"hops_in_a_repeat": 2, "repeat_A": 3.34, "highest_hop": 1, "migration_barrier_eV": {"r²SCAN": 1.15, "PBEsol": 1.13, "RPBE": 1.05}}}], "at_the_boundary": [{"defect": "the Si interstitial", "searched": {"PET-MAD": {"starts": 199, "forms": 11, "paths": 836}, "r²SCAN": {"forms": 8, "paths": 3, "further_tops_looked_at": 32}}, "forms": [{"form": "A", "antisites": ["Si on Ni"], "atoms_between_sites": ["Ni"], "Si_atom_farthest_off_a_site": {"height_A": 0.25, "neighbours_A": {"Ni": [2.27, 2.39, 2.53, 2.72], "Si": [2.45, 2.46, 2.47, 2.66, 2.77]}, "next_atom_beyond_those_A": 2.94, "Voronoi_volume_A3": 13.3, "from_the_nearest_Si_site_A": 2.2, "Bader_charge_e": 0.33}, "host_atoms_well_off_their_sites": 2, "over_the_lowest_form_eV": {"r²SCAN": 0.0}}, {"form": "B", "antisites": ["Si on Ni"], "atoms_between_sites": ["Ni"], "Si_atom_farthest_off_a_site": {"height_A": 0.03, "neighbours_A": {"Ni": [2.25, 2.56, 2.6, 2.79], "Si": [2.32, 2.42, 2.45, 2.61, 2.71, 2.74]}, "next_atom_beyond_those_A": 3.26, "Voronoi_volume_A3": 13.0, "from_the_nearest_Si_site_A": 2.18, "Bader_charge_e": 0.26}, "host_atoms_well_off_their_sites": 2, "over_the_lowest_form_eV": {"r²SCAN": 0.11}}, {"form": "C", "antisites": ["Si on Ni"], "atoms_between_sites": ["Ni"], "Si_atom_farthest_off_a_site": {"height_A": 0.05, "neighbours_A": {"Ni": [2.2, 2.41, 2.75], "Si": [2.3, 2.36, 2.42, 2.48, 2.54, 2.8]}, "next_atom_beyond_those_A": 3.17, "Voronoi_volume_A3": 12.3, "from_the_nearest_Si_site_A": 2.08, "Bader_charge_e": 0.08}, "host_atoms_well_off_their_sites": 2, "over_the_lowest_form_eV": {"r²SCAN": 0.14}}, {"form": "D", "antisites": ["Si on Ni"], "atoms_between_sites": ["Ni"], "Si_atom_farthest_off_a_site": {"height_A": 0.43, "neighbours_A": {"Ni": [2.29, 2.4, 2.64, 2.69], "Si": [2.35, 2.44, 2.53, 2.54, 2.58]}, "next_atom_beyond_those_A": 3.0, "Voronoi_volume_A3": 13.0, "from_the_nearest_Si_site_A": 2.01, "Bader_charge_e": 0.21}, "host_atoms_well_off_their_sites": 2, "over_the_lowest_form_eV": {"r²SCAN": 0.17}}, {"form": "E", "atoms_between_sites": ["Ni", "Si", "Si"], "Si_atom_farthest_off_a_site": {"height_A": 1.1, "neighbours_A": {"Ni": [2.07, 2.27, 2.32, 2.48], "Si": [2.3, 2.34, 2.37]}, "next_atom_beyond_those_A": 2.82, "Voronoi_volume_A3": 11.8, "from_the_nearest_Si_site_A": 1.63, "Bader_charge_e": 0.43}, "host_atoms_well_off_their_sites": 2, "over_the_lowest_form_eV": {"r²SCAN": 0.41}}, {"form": "F", "atoms_between_sites": ["Si"], "Si_atom_farthest_off_a_site": {"height_A": 0.94, "neighbours_A": {"Ni": [2.25, 2.27, 2.32, 2.38, 2.39, 2.57], "Si": [2.3, 2.32, 2.32, 2.33]}, "next_atom_beyond_those_A": 3.46, "Voronoi_volume_A3": 9.9, "from_the_nearest_Si_site_A": 1.69, "Bader_charge_e": 0.21}, "host_atoms_well_off_their_sites": 1, "over_the_lowest_form_eV": {"r²SCAN": 0.55}}, {"form": "G", "atoms_between_sites": ["Si", "Si"], "Si_atom_farthest_off_a_site": {"height_A": 1.01, "neighbours_A": {"Ni": [2.28, 2.29, 2.37, 2.37, 2.4, 2.48], "Si": [2.29, 2.32, 2.32, 2.34]}, "next_atom_beyond_those_A": 3.37, "Voronoi_volume_A3": 9.9, "from_the_nearest_Si_site_A": 1.76, "Bader_charge_e": 0.22}, "host_atoms_well_off_their_sites": 1, "over_the_lowest_form_eV": {"r²SCAN": 0.59}}, {"form": "H", "atoms_between_sites": ["Si", "Si"], "Si_atom_farthest_off_a_site": {"height_A": 1.71, "neighbours_A": {"Ni": [2.22, 2.23, 2.36, 2.41, 2.41, 2.56], "Si": [2.38, 2.41, 2.42, 2.43]}, "next_atom_beyond_those_A": 3.28, "Voronoi_volume_A3": 10.5, "from_the_nearest_Si_site_A": 1.54, "Bader_charge_e": 0.3}, "host_atoms_well_off_their_sites": 2, "over_the_lowest_form_eV": {"r²SCAN": 0.63}}], "main_hops": [{"hop": 1, "between_forms": ["G", "E"], "atoms_that_move_A": [["Si", 2.57], ["Si", 0.97]], "Si_at_the_top": {"height_A": 0.99, "neighbours_A": {"Ni": [2.04, 2.16, 2.4, 2.5], "Si": [2.25, 2.36, 2.61]}, "next_atom_beyond_those_A": 2.66, "Voronoi_volume_A3": 11.2, "Bader_charge_e": 0.48}, "top_over_its_two_ends_eV": {"r²SCAN": [0.1, 0.27]}, "top_over_the_lowest_form_eV": {"r²SCAN": 0.69}}, {"hop": 2, "between_forms": ["G", "E"], "atoms_that_move_A": [["Si", 1.81]], "Si_at_the_top": {"height_A": 0.97, "neighbours_A": {"Ni": [2.11, 2.23, 2.39], "Si": [2.3, 2.3, 2.46]}, "next_atom_beyond_those_A": 2.71, "Voronoi_volume_A3": 11.8, "Bader_charge_e": 0.4}, "top_over_its_two_ends_eV": {"r²SCAN": [0.29, 0.46]}, "top_over_the_lowest_form_eV": {"r²SCAN": 0.88}}, {"hop": 3, "between_forms": ["E", "E"], "atoms_that_move_A": [["Si", 1.65], ["Si", 1.57], ["Ni", 0.95]], "Si_at_the_top": {"height_A": 1.14, "neighbours_A": {"Ni": [2.09, 2.18, 2.35, 2.48], "Si": [2.34, 2.37, 2.54]}, "next_atom_beyond_those_A": 2.85, "Voronoi_volume_A3": 11.8, "Bader_charge_e": 0.48}, "top_over_its_two_ends_eV": {"r²SCAN": [0.5, 0.5]}, "top_over_the_lowest_form_eV": {"r²SCAN": 0.91}}], "lowest_route_along_[100]": {"hops_in_a_repeat": 3, "repeat_A": {"[100]": 5.11, "[01-1]": 6.5}, "highest_hop": 3, "migration_barrier_eV": {"r²SCAN": 0.91, "PBEsol": 0.88, "RPBE": 0.74}}, "lowest_route_along_[01-1]": {"hops_in_a_repeat": 4, "repeat_A": {"[100]": 0.0, "[01-1]": 6.5}, "highest_hop": 2, "migration_barrier_eV": {"r²SCAN": 0.88, "PBEsol": 0.88, "RPBE": 0.74}}}], "result": {"in the perfect crystal": {"migration_barrier_eV": {"r²SCAN": 1.15, "PBEsol": 1.13, "RPBE": 1.05}}, "along [100]": {"migration_barrier_eV": {"r²SCAN": 0.91, "PBEsol": 0.88, "RPBE": 0.74}}, "along [01-1]": {"migration_barrier_eV": {"r²SCAN": 0.88, "PBEsol": 0.88, "RPBE": 0.74}}, "segregation_energy_eV_negative_if_bound": {"r²SCAN": -0.52, "PBEsol": -0.49, "RPBE": -0.41}, "easiest_top_over_the_lowest_state_in_the_perfect_crystal_eV": {"r²SCAN": 0.36, "PBEsol": 0.39, "RPBE": 0.34}, "easiest_direction_less_the_perfect_crystal_eV": {"r²SCAN": -0.27, "PBEsol": -0.25, "RPBE": -0.31}, "agreement": "The methods agree on the sign. In r²SCAN, PBEsol and RPBE the migration barrier is lower along the boundary. They span 0.06 eV, or 19% of the largest.", "with_the_segregation_energy_counted": {"about": "That difference plus the segregation energy is the change in the activation energy of the flux that this defect carries, while it's dilute and in equilibrium with the perfect crystal. A strongly bound one soon fills its sites, and then gains less. Another defect may carry more.", "easiest_direction_less_the_perfect_crystal_eV": {"r²SCAN": -0.79, "PBEsol": -0.75, "RPBE": -0.72}, "agreement": "The methods agree on the sign. In r²SCAN, PBEsol and RPBE that flux has a lower activation energy along the boundary. They span 0.07 eV, or 9% of the largest."}, "log10_rates": {"about": "The common logarithm of (kT/h) exp(−E/kT), per second, with that migration barrier as E. The prefactor is assumed, and entropies and correlation are left out, so it may be off by a few powers of ten. It's for a defect that is already there.", "at_100_C": {"easiest direction": {"r²SCAN": 1.0, "PBEsol": 1.0, "RPBE": 2.9, "spread": 1.9}, "perfect crystal": {"r²SCAN": -2.6, "PBEsol": -2.4, "RPBE": -1.3, "spread": 1.3}}, "at_400_C": {"easiest direction": {"r²SCAN": 6.6, "PBEsol": 6.6, "RPBE": 7.6, "spread": 1.0}, "perfect crystal": {"r²SCAN": 4.5, "PBEsol": 4.7, "RPBE": 5.3, "spread": 0.8}}}}, "structures": {"of": "the Si interstitial, at the boundary, relaxed in r²SCAN", "cell_A": [[5.111, 6.4961, 0.0], [-5.111, 6.4961, 0.0], [0.0, 0.0, 28.746]], "boundary_at_z_A": 14.37, "symbols": "Ni Ni Ni Ni Ni Ni Ni Ni Si Si Si Si Si Si Si Si Si Si Si Si Si Si Si Si Ni Ni Ni Ni Ni Ni Ni Ni Ni Ni Ni Ni Ni Ni Ni Ni Ni Ni Ni Ni Ni Ni Ni Ni Ni Ni Ni Ni Ni Ni Ni Ni Ni Ni Ni Ni Ni Ni Ni Ni Ni Ni Ni Ni Ni Ni Ni Ni Ni Ni Ni Ni Ni Ni Ni Ni Ni Ni Ni Ni Ni Ni Ni Ni Ni Ni Ni Ni Ni Ni Ni Ni Si Si Si Si Si Si Si Si Si Si Si Si Si Si Si Si Si Si Si Si Si Si Si Si Si Si Si Si Si Si Si Si Si Si Si Si Si Si Si Si Si Si Si Si Si Si Si Si Si Si Si Si Si Si Si Si Si Si Si Si Si Si Si Si Si", "lowest_form_A": [[1.28, 5.98, 0.0], [3.83, 2.73, 0.0], [3.83, 5.33, 0.0], [1.28, 2.09, 0.0], [1.28, 12.48, 0.0], [3.83, 9.23, 0.0], [3.83, 11.83, 0.0], [1.28, 8.58, 0.0], [4.71, 0.76, 0.95], [0.4, 4.01, 0.95], [2.26, 5.54, 1.96], [2.85, 2.29, 1.96], [4.82, 2.29, 26.79], [0.29, 5.54, 26.79], [2.96, 0.76, 27.8], [2.15, 4.01, 27.8], [4.71, 7.26, 0.95], [0.4, 10.51, 0.95], [2.26, 12.04, 1.96], [2.85, 8.79, 1.96], [4.82, 8.79, 26.79], [0.29, 12.04, 26.79], [2.96, 7.26, 27.8], [2.15, 10.51, 27.8], [1.22, 0.96, 2.66], [3.89, 4.21, 2.66], [3.79, 0.42, 3.06], [1.32, 3.66, 3.05], [3.86, 5.95, 5.54], [1.23, 2.69, 5.54], [3.79, 2.1, 5.87], [1.31, 5.35, 5.88], [1.24, 4.39, 8.38], [3.85, 1.14, 8.34], [1.31, 0.55, 8.72], [3.76, 3.81, 8.7], [1.26, 6.08, 11.23], [3.88, 2.82, 11.29], [3.8, 5.46, 11.64], [1.34, 2.24, 11.6], [3.86, 0.44, 14.34], [1.4, 3.85, 14.4], [1.37, 1.14, 14.51], [3.89, 4.37, 14.34], [3.88, 5.45, 17.2], [1.27, 2.18, 17.23], [1.32, 6.01, 17.54], [3.8, 2.74, 17.51], [1.24, 0.5, 20.03], [3.88, 3.75, 20.05], [1.33, 4.34, 20.4], [3.8, 1.08, 20.39], [3.88, 2.07, 22.88], [1.24, 5.32, 22.88], [3.8, 5.92, 23.21], [1.32, 2.66, 23.21], [3.87, 0.41, 25.69], [1.24, 3.66, 25.69], [1.34, 0.96, 26.08], [3.77, 4.21, 26.08], [1.22, 7.46, 2.66], [3.89, 10.71, 2.66], [3.79, 6.91, 3.06], [1.32, 10.16, 3.06], [3.87, 12.44, 5.55], [1.24, 9.19, 5.54], [3.79, 8.6, 5.87], [1.31, 11.85, 5.87], [1.22, 10.9, 8.34], [3.88, 7.62, 8.36], [1.32, 7.07, 8.75], [3.8, 10.3, 8.72], [1.26, 12.53, 11.23], [3.85, 9.33, 11.2], [3.78, 12.01, 11.54], [1.29, 8.68, 11.35], [3.82, 7.01, 14.35], [1.32, 10.37, 14.45], [1.28, 7.62, 14.67], [-0.48, 2.73, 13.51], [3.88, 11.9, 17.15], [1.21, 8.66, 17.21], [1.31, 12.52, 17.53], [3.8, 9.26, 17.55], [1.24, 6.99, 20.03], [3.88, 10.24, 20.03], [1.32, 10.83, 20.38], [3.8, 7.58, 20.39], [3.88, 8.57, 22.88], [1.24, 11.82, 22.87], [3.8, 12.41, 23.21], [1.32, 9.16, 23.21], [3.87, 6.91, 25.69], [1.24, 10.15, 25.69], [1.34, 7.46, 26.08], [3.77, 10.71, 26.08], [0.34, 5.59, 3.81], [4.77, 2.35, 3.81], [2.92, 3.99, 4.76], [2.18, 0.74, 4.76], [4.73, 4.06, 6.63], [0.37, 0.8, 6.64], [2.9, 5.7, 7.6], [2.17, 2.44, 7.6], [4.75, 5.73, 9.51], [0.36, 2.5, 9.52], [2.23, 4.13, 10.46], [2.92, 0.9, 10.45], [4.82, 0.93, 12.35], [2.16, 5.76, 13.42], [2.99, 2.46, 13.41], [0.46, 5.69, 15.45], [4.73, 2.49, 15.39], [2.89, 0.87, 16.38], [2.28, 4.11, 16.41], [4.73, 0.8, 18.3], [0.38, 4.07, 18.31], [2.21, 2.45, 19.29], [2.92, 5.7, 19.27], [0.36, 2.39, 21.14], [4.76, 5.64, 21.15], [2.19, 0.77, 22.11], [2.93, 4.02, 22.12], [0.38, 0.72, 23.99], [4.74, 3.96, 23.99], [2.9, 2.34, 24.94], [2.21, 5.59, 24.94], [0.34, 12.09, 3.81], [4.76, 8.84, 3.81], [2.93, 10.49, 4.76], [2.18, 7.24, 4.76], [4.75, 10.55, 6.65], [0.37, 7.31, 6.66], [2.91, 12.18, 7.6], [2.21, 8.94, 7.6], [4.74, 12.26, 9.49], [0.31, 9.02, 9.39], [2.18, 10.61, 10.42], [2.97, 7.35, 10.46], [0.37, 10.59, 12.39], [4.84, 7.34, 12.31], [2.09, 12.32, 13.32], [2.49, 8.83, 13.23], [0.34, 12.24, 15.4], [4.84, 8.77, 15.61], [2.87, 7.37, 16.4], [2.13, 10.61, 16.55], [4.74, 7.32, 18.32], [0.33, 10.57, 18.32], [2.19, 8.94, 19.27], [2.92, 12.19, 19.26], [0.36, 8.88, 21.14], [4.75, 12.13, 21.14], [2.19, 7.27, 22.11], [2.92, 10.52, 22.1], [0.37, 7.21, 23.99], [4.74, 10.46, 23.99], [2.9, 8.83, 24.94], [2.21, 12.08, 24.94], [3.64, 10.93, 14.63], [0.43, 4.26, 12.22]], "top_of_the_easiest_route_A": [[1.28, 5.98, 0.0], [3.83, 2.73, 0.0], [3.83, 5.33, 0.0], [1.28, 2.09, 0.0], [1.28, 12.48, 0.0], [3.83, 9.23, 0.0], [3.83, 11.83, 0.0], [1.28, 8.58, 0.0], [4.71, 0.76, 0.95], [0.4, 4.01, 0.95], [2.26, 5.54, 1.96], [2.85, 2.29, 1.96], [4.82, 2.29, 26.79], [0.29, 5.54, 26.79], [2.96, 0.76, 27.8], [2.15, 4.01, 27.8], [4.71, 7.26, 0.95], [0.4, 10.51, 0.95], [2.26, 12.04, 1.96], [2.85, 8.79, 1.96], [4.82, 8.79, 26.79], [0.29, 12.04, 26.79], [2.96, 7.26, 27.8], [2.15, 10.51, 27.8], [1.22, 0.96, 2.66], [3.89, 4.21, 2.66], [3.79, 0.41, 3.05], [1.31, 3.66, 3.05], [3.85, 5.9, 5.54], [1.23, 2.67, 5.53], [3.78, 2.07, 5.87], [1.3, 5.31, 5.86], [1.2, 4.3, 8.37], [3.84, 1.07, 8.37], [1.32, 0.5, 8.66], [3.75, 3.75, 8.75], [1.21, 5.97, 11.22], [3.82, 2.76, 11.21], [3.84, 5.29, 11.28], [1.27, 2.12, 11.66], [3.97, 0.46, 14.26], [1.31, 3.74, 14.35], [1.31, 1.07, 14.38], [3.87, 4.23, 14.95], [3.94, 5.46, 17.21], [1.26, 2.22, 17.16], [1.31, 6.09, 17.47], [3.8, 2.81, 17.45], [1.26, 0.56, 20.06], [3.88, 3.81, 20.01], [1.34, 4.38, 20.39], [3.8, 1.15, 20.4], [3.89, 2.1, 22.88], [1.25, 5.35, 22.88], [3.8, 5.94, 23.2], [1.33, 2.7, 23.22], [3.88, 0.42, 25.69], [1.24, 3.66, 25.7], [1.34, 0.97, 26.09], [3.78, 4.22, 26.09], [1.21, 7.46, 2.66], [3.89, 10.7, 2.66], [3.79, 6.91, 3.06], [1.31, 10.15, 3.06], [3.87, 12.4, 5.53], [1.23, 9.15, 5.54], [3.78, 8.56, 5.86], [1.3, 11.8, 5.86], [1.25, 10.81, 8.32], [3.88, 7.58, 8.32], [1.29, 6.99, 8.72], [3.78, 10.23, 8.73], [1.2, 12.43, 11.28], [3.8, 9.15, 11.34], [3.7, 11.84, 11.54], [1.31, 8.56, 11.5], [3.84, 6.95, 14.52], [1.27, 10.23, 14.42], [1.41, 7.6, 15.1], [3.86, 10.76, 14.11], [3.87, 11.94, 17.32], [1.28, 8.71, 17.3], [1.37, 12.53, 17.52], [3.86, 9.31, 17.55], [1.25, 7.06, 20.01], [3.92, 10.31, 20.04], [1.33, 10.88, 20.41], [3.82, 7.63, 20.39], [3.88, 8.6, 22.87], [1.25, 11.84, 22.88], [3.81, 12.44, 23.22], [1.33, 9.19, 23.2], [3.88, 6.91, 25.69], [1.24, 10.16, 25.69], [1.34, 7.46, 26.09], [3.78, 10.71, 26.09], [0.34, 5.58, 3.8], [4.76, 2.34, 3.81], [2.92, 3.96, 4.75], [2.18, 0.71, 4.75], [4.72, 4.02, 6.66], [0.36, 0.77, 6.6], [2.87, 5.63, 7.6], [2.18, 2.4, 7.59], [4.8, 5.7, 9.34], [0.31, 2.4, 9.55], [2.09, 4.0, 10.46], [2.79, 0.79, 10.41], [0.27, 4.03, 12.32], [4.53, 0.9, 12.08], [2.99, 5.22, 13.25], [2.99, 2.45, 13.47], [0.18, 5.5, 15.54], [4.78, 2.32, 15.48], [2.87, 0.84, 16.31], [2.18, 4.19, 16.45], [4.72, 0.89, 18.3], [0.41, 4.13, 18.31], [2.23, 2.49, 19.23], [2.92, 5.75, 19.24], [0.38, 2.44, 21.15], [4.76, 5.68, 21.14], [2.2, 0.81, 22.13], [2.94, 4.05, 22.1], [0.38, 0.74, 23.99], [4.74, 3.99, 23.99], [2.91, 2.35, 24.94], [2.22, 5.59, 24.94], [0.34, 12.08, 3.8], [4.76, 8.83, 3.8], [2.92, 10.45, 4.75], [2.17, 7.2, 4.76], [4.73, 10.5, 6.64], [0.35, 7.26, 6.65], [2.92, 12.11, 7.59], [2.19, 8.86, 7.59], [4.72, 12.17, 9.49], [0.34, 8.94, 9.45], [2.15, 10.48, 10.45], [2.94, 7.24, 10.4], [0.34, 10.52, 12.35], [4.72, 7.21, 12.43], [2.15, 12.14, 13.39], [2.77, 8.76, 13.47], [0.47, 12.18, 15.43], [4.75, 8.95, 15.35], [3.04, 7.44, 16.59], [2.31, 10.61, 16.39], [4.83, 7.36, 18.33], [0.4, 10.59, 18.31], [2.24, 9.01, 19.31], [2.92, 12.25, 19.33], [0.36, 8.94, 21.14], [4.78, 12.2, 21.15], [2.2, 7.31, 22.09], [2.95, 10.56, 22.11], [0.39, 7.24, 23.99], [4.75, 10.48, 24.0], [2.91, 8.84, 24.94], [2.22, 12.09, 24.94], [1.01, 6.4, 13.4]]}, "notes_on_the_results": {"doubts": ["For the Si interstitial, at the boundary: its lowest form has an atom on another element's site, and might come apart.", "For the Si interstitial, in the perfect crystal: its lowest form has an atom on another element's site, and might come apart."]}, "run_times": ["search for forms and paths on the learned potential PET-MAD (161 atoms): 5,465 s on 16 vCPUs (Intel Xeon).", "r²SCAN relaxations of forms, paths and saddles in the DFT code, 23 runs (97 to 161 atoms): 286 to 4,142 s each on 8 vCPUs (AMD EPYC, Intel Xeon).", "search for forms and paths on the learned potential PET-MAD, 8 runs (97 to 161 atoms): 3 to 4,190 s each on 8 vCPUs (AMD EPYC, Intel Xeon).", "r²SCAN single point, with a search for lower electronic states, in the DFT code, 4 runs (161 atoms): 889 to 2,418 s each on 16 vCPUs (AMD EPYC, AMD EPYC 9755, Intel Xeon).", "r²SCAN single point, with a search for lower electronic states, in the DFT code, 7 runs (161 atoms): 44 to 55 s each on one H100.", "PBEsol stresses of the perfect crystal, for its lattice, in the DFT code (8 atoms): 54 s on 16 vCPUs (AMD EPYC).", "PBEsol single point, with a search for lower electronic states, in the DFT code, 3 runs (161 atoms): 20 to 26 s each on one H100.", "RPBE stresses of the perfect crystal, for its lattice, in the DFT code (8 atoms): 49 s on 16 vCPUs (AMD EPYC).", "RPBE single point, with a search for lower electronic states, in the DFT code, 4 runs (160 to 161 atoms): 20 to 25 s each on one H100.", "r²SCAN single point, with a search for lower electronic states, in the DFT code (160 atoms): 42 s on one H200.", "PBEsol single point, with a search for lower electronic states, in the DFT code (160 atoms): 29 s on one H200.", "r²SCAN single point, with a search for lower electronic states, in the DFT code, 6 runs (96 to 97 atoms): 344 to 547 s each on 8 vCPUs (AMD EPYC).", "PBEsol single point, with a search for lower electronic states, in the DFT code, 3 runs (96 to 97 atoms): 172 to 302 s each on 8 vCPUs (AMD EPYC).", "RPBE single point, with a search for lower electronic states, in the DFT code, 3 runs (96 to 97 atoms): 156 to 250 s each on 8 vCPUs (AMD EPYC)."]}